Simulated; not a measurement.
{"formula": "RaNb2Xe5F22", "space_group": "Fmmm", "property": "orbital make-up of the electronic states", "method": {"name": "r²SCAN, with Löwdin's projections of the states", "program": "our DFT code", "known_error": "In our tests on 61 crystals, our DFT code and VASP agreed within 0.05 eV on a centre and 1 point on a share nine times in ten, but another choice of orbitals often changes a share by 10 to 60% of itself, and typically moves a centre by 0.1 eV, or by 0.3 for an early metal's d and 0.7 for a metal's p."}, "notes": ["Our DFT code projects the states on free atoms' orbitals, made orthogonal by Löwdin's method, and our own script averages over energy, so counts and shares are approximate.", "A shell's centre is the mean energy of the middle 80% of its filled states, over all its element's atoms, and its marks are the means around their 10% and 90% points. Its count includes its share of the bonds, so a formally empty shell has one too.", "What a shell has below the lowest energy that is counted, as in the 2s bands of N, O and F, is left out, so its count can be short.", "Energies are from the valence-band top, and states are counted down to −12 eV. A shell may have gaps between its marks, so its centre is a mean and needn't be a level. Weight in a distant band can pull a mark far out, and the centre too.", "The shares of the highest filled and the lowest empty state are means over any states that are degenerate with them. Those within 0.3 eV can differ, since a flatter band nearby can outweigh that state.", "The rest of the states lies in shells that aren't named, such as most elements' outer s, or in no orbital, as between the atoms. Most metals' empty p shells aren't projected on, so their neighbours' counts and shares take in part of that weight.", "The empty d shell of Ra is projected on for the shares, and not for the counts.", "The d shell of Ra is wide enough to take in part of the neighbours' states, so its weight in the filled states can be too high.", "These states are calculated without spin–orbit coupling, which would split Xe 5p.", "The remaining notes are on the crystal's structure and ground state.", "Nearly all the compounds of Ra from which the hull is built are copies of like elements' compounds, so a missing competing phase is likelier than usual.", "The gap of a halide in r²SCAN is typically 25 to 35% too narrow, by our tests.", "With spin–orbit coupling a gap in r²SCAN is usually too narrow, so it needn't be nearer the real one than the gap without."], "structure": {"cell": {"a": 12.468, "b": 13.837, "c": 13.872}, "sites": [["Ra", "4a", 0, 0, 0], ["Nb", "8d", 0.25, 0, 0.25], ["Xe", "4b", 0, 0, 0.5], ["Xe", "8c", 0, 0.25, 0.25], ["Xe", "8e", 0.25, 0.25, 0], ["F", "8h", 0, 0.355, 0], ["F", "16m", 0, 0.1798, 0.1226], ["F", "16n", 0.1244, 0, 0.1706], ["F", "16o", 0.1869, 0.1161, 0], ["F", "32p", 0.1863, 0.0972, 0.328]], "relaxed_in": "r²SCAN", "starting_structure": "a guess, made by putting other elements into another crystal's structure, with its cell estimated from like compounds, by learned potentials and a fit to DFT's volumes"}, "values": {"filled_shells": {"Nb 4d": {"electrons_per_atom": 2.2, "centre_eV": -4.16, "lower_mark_eV": -4.8, "upper_mark_eV": -3.5}, "Xe 5p": {"electrons_per_atom": 4.6, "centre_eV": -2.26, "lower_mark_eV": -5.3, "upper_mark_eV": -0.4}, "F 2p": {"electrons_per_atom": 5.5, "centre_eV": -2.54, "lower_mark_eV": -4.6, "upper_mark_eV": -1.2}}, "shares_within_0.3_eV_of_the_valence_band_top_percent": {"F 2p": 52, "Xe 5p": 47, "the rest": 1}, "shares_within_0.3_eV_of_the_conduction_band_bottom_percent": {"Xe 5p": 58, "F 2p": 31, "Ra 6d": 2, "the rest": 9}, "shares_of_the_highest_filled_state_percent": {"F 2p": 52, "Xe 5p": 48, "the rest": 1}, "shares_of_the_lowest_empty_state_percent": {"Xe 5p": 56, "F 2p": 28, "Ra 6d": 1, "the rest": 14}}, "ground_state": {"method": "r²SCAN", "program": "our DFT code", "energy_above_hull_meV_per_atom": 0, "magnetic_order": "none"}, "run_times": {"this_property": ["Our DFT code, r²SCAN single point with density of states, 2 runs (30 atoms, 4×4×4 k-mesh, 8×8×8 k-mesh for the density of states): 99 s to 2.4 min each on 16 vCPUs (Intel Xeon).", "Of these, the runs added for the analysis of the shells (methods run: r²SCAN) used 26 vCPU-minutes.", "Of these, the runs added for the analysis of the band edges (methods run: r²SCAN) used 38 vCPU-minutes.", "A calculation may also rest on runs that weren't added for it."]}}